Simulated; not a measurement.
{"reaction": "NbCp(CO)4 + CH3OH → Nb(CH3O)(CO)4 + CpH", "what": "Protolysis in the gas: the CH3O of CH3OH takes the place of Cp on Nb, and that leaves with its H.", "abbreviations": {"CpH": "cyclopentadiene, C5H6", "Cp": "cyclopentadienyl, C5H5"}, "about": "One reaction of two uncharged molecules in the gas. The first is a precursor for atomic layer or chemical vapour deposition, a fragment of one or the product of its earlier exchanges, and the other a co-reactant, etchant, by-product or radical that it may meet. Such reactions run where doses overlap, and are only analogues of those on a surface. The reaction was listed by rule, so the same pair may react faster in another way, and its molecules may never have been made. Each is taken as a monomer, though some, such as BH3 and many of Al's, dimerise. Formulas show which atoms are joined, and no multiple bonds.", "method": {"program": "PySCF 2.15.1, in Gaussian basis sets with density fitting. Elements beyond Kr have scalar-relativistic core potentials, and lighter ones no relativity.", "search": "The learned potential OrbMol-v2 searched each molecule's shapes, conformers and spins. It sought the path from random guesses with the bonds half made, and by drawing the free molecules together, and followed each saddle down on both sides. Isomers of one complex are taken to interconvert freely.", "structures": "The lowest few forms of each molecule and the lowest path's saddles were relaxed in ωB97X-D3(BJ), in def2-TZVP with def2-SVP on C and H. So were that path's intermediates, and the reactants' complex and the deepest one where the potential binds them by over 34 kJ/mol, in one whole spin. That functional also gave the harmonic vibrations (by finite differences), the dipoles, the Mayer bond orders and the Hirshfeld charges, whose free atoms are spherical, spin-restricted Hartree–Fock ones.", "energies": "Single points on those structures in def2-TZVPD, with no counterpoise correction. ωB97M-V is the main method, and each molecule has the spin that is lowest in it. Open shells are unrestricted, and so is a singlet saddle, pair's complex or molecule with a partly filled d shell, where ωB97X-D3(BJ) finds that lower. Those states were tested for stability only in that functional, from which the others start. The d⁰ molecules of Cr, Ru and Os were tested too, unless a doubt says otherwise, but are taken as open shells only where all four functionals prefer that by 8 kJ/mol or more, since exact exchange favours it. Other singlet molecules are restricted and untested. r²SCAN has no exact exchange, and usually puts barriers too low. Spin–orbit coupling is left out, but for the levels of free O, OH and halogen atoms, which are from separate first-order PBE0 runs in our DFT code.", "thermal_terms": "Ideal gases at 1 bar, of rigid rotors with unscaled harmonic vibrations, each in one conformer. The entropy of modes under about 100 cm⁻¹ is damped by Grimme's formula. All the methods share these terms.", "rates": "Transition-state theory from the free reactants over each saddle, with Eckart's tunnelling. That is in series with their meeting, as hard spheres 5 Å across, and with the products' parting, by detailed balance with such a meeting (or for a single product, with its falling apart at kT/h). They're forward rates, in the limit of high pressure, with any complex in a steady state. An error of 10 kJ/mol changes one eightfold at 300 °C. The shared entropies' error can be tenfold too, and isn't in the spread."}, "known_errors": ["Against measurements on small molecules, ωB97M-V missed three of our five marks. Its reaction enthalpies are off by 7 kJ/mol on average (8%) in 27 cases with no transition metal, which passed, and by 20 (24%) in 14 with one, which missed. Its 16 rates of abstraction are off threefold on average, which passed. Its 12 other rates are off twentyfold, and their changes between like cases by 106%, which missed. The worst are its only two of transition metals: Ti(NMe2)4 with NH3 is ten million times too slow, for no known reason, and Fe(CO)4 with H2, which changes spin, 20,000 times too fast. Its 20 activation energies are off by 7 kJ/mol (42%), which missed. In that order CCSD(T), which lacks that Ti case, is off by 6%, 16%, elevenfold, eightfold and 21%. Four more cases have no calculated rate. Nearly all the rates are of silanes and germanes, and none is of Mo, W, Ru, Rh or Ir, nor of an exchange between centres, a silylation, an addition to an oxo or a transfer of O.", "In 47 random cases with a rate, most of them small, a separate search from other random starts gave one over ten times higher in 1 (2%), by 300,000 times, and over ten times lower in 2.", "DFT refines only the potential's lowest saddle for a stage, unless that fails. "], "molecules": {"NbCp(CO)4": {"spin": "singlet", "reacting_bonds": ["Nb–C 2.38 Å, order 0.40; summed over that group's 5 donor atoms, 1.92"], "charges_e": ["Nb +0.33"], "dipole_D": 3.51, "symmetry_number": 1}, "CH3OH": {"spin": "singlet", "reacting_bonds": ["H–O 0.96 Å, order 0.98"], "dipole_D": 1.78, "symmetry_number": 1}, "Nb(CH3O)(CO)4": {"spin": "singlet", "reacting_bonds": ["Nb–O 1.90 Å, order 0.89"], "charges_e": ["Nb +0.49"], "dipole_D": 3.2, "symmetry_number": 4}, "CpH": {"spin": "singlet", "reacting_bonds": ["H–C 1.11 Å, order 0.92"], "dipole_D": 0.49, "symmetry_number": 2}}, "reaction_enthalpy_at_298_K_kJ_mol": {"ωB97M-V": 137.3, "PW6B95-D3(BJ)": 136.3, "PBE0-D3(BJ)": 130.7, "r²SCAN-D4": 111.6, "range": "25.7 kJ/mol, 20% of their mean size", "signs": "agree"}, "of_which_zero_point_kJ_mol": -3.9, "reaction_entropy_at_298_K_J_mol_K": 14.1, "ωB97M-V_reaction_free_energy_at_1_bar_kJ_mol": {"100 °C": 132.1, "200 °C": 130.9, "300 °C": 129.8, "400 °C": 128.7}, "paths": [{"whole_spin": "singlet", "tries": 192, "path": "The lowest found. A lower one may exist.", "stages": [{"saddle_between": "the reactants' complex and the products' complex, by descents on the potential, whose saddle is like this one", "imaginary_mode_cm-1": "995i", "enthalpy_over_the_free_reactants_at_298_K_kJ_mol": {"ωB97M-V": 128.2, "PW6B95-D3(BJ)": 126.9, "PBE0-D3(BJ)": 111.3, "r²SCAN-D4": 90.4, "range": "37.8 kJ/mol, 33% of their mean size", "signs": "agree"}, "of_which_zero_point_kJ_mol": -10.5, "entropy_at_298_K_J_mol_K": -164.4, "parting": ["Nb–C 2.60 Å, order 0.31; summed over that group's 5 donor atoms, 0.86", "H–O 1.32 Å, order 0.30"], "forming": ["Nb–O 2.08 Å, order 0.50", "H–C 1.30 Å, order 0.59"], "charge_on_the_first_reactants_atoms_e": 0.06, "structure_Å": "Nb 0.00 0.00 0.00; C -0.91 2.89 0.18; H -1.94 3.05 0.48; C 0.26 3.20 0.99; H 0.27 4.00 1.73; C 1.41 2.89 0.15; H 2.45 3.02 0.44; C 0.97 2.33 -1.04; H 1.60 2.02 -1.87; C -0.49 2.34 -1.03; H -1.13 2.10 -1.87; C 0.83 -0.60 -1.82; O 1.32 -0.94 -2.80; C -1.13 -1.50 0.85; O -1.74 -2.34 1.34; C -1.49 -0.52 -1.36; O -2.33 -0.80 -2.09; C 1.22 -1.61 0.39; O 1.90 -2.52 0.61; C 0.43 0.25 3.18; H -0.54 -0.11 3.57; H 1.14 -0.60 3.16; H 0.83 1.01 3.88; O 0.28 0.81 1.90; H 0.30 2.11 1.69"}], "lowest_complexes_found": [{"what": "the products' complex", "enthalpy_over_the_free_reactants_at_298_K_kJ_mol": {"ωB97M-V": 92.3, "PW6B95-D3(BJ)": 102.4, "PBE0-D3(BJ)": 111.4, "r²SCAN-D4": 103.0, "range": "19.1 kJ/mol, 19% of their mean size", "signs": "agree"}, "entropy_at_298_K_J_mol_K": -163.6, "parting": ["Nb–C 2.30 Å, order 0.60; summed over that group's 5 donor atoms, 2.15", "H–O 4.31 Å, order 0.00"], "forming": ["Nb–O 2.04 Å, order 0.80", "H–C 1.10 Å, order 0.95"], "charge_on_the_first_reactants_atoms_e": 0.28}]}], "rates": {"°C": [100, 200, 300, 400], "log10_rate_constant_cm3_per_molecule_and_s": {"ωB97M-V": [-33.0, -29.1, -26.6, -24.7], "PW6B95-D3(BJ)": [-32.8, -29.0, -26.4, -24.6], "PBE0-D3(BJ)": [-30.7, -27.3, -25.0, -23.4], "r²SCAN-D4": [-27.7, -25.0, -23.1, -21.8], "range": [5.3, 4.1, 3.5, 2.9]}, "ωB97M-V_log10_chance_per_collision": [-23.7, -19.8, -17.3, -15.5], "ωB97M-V_limited_at_300_°C_by": "a saddle", "ωB97M-V_tunnelling_factor_at_the_highest_saddle": [1.0, 1.0, 1.0, 1.0]}, "run_times": ["search over shapes, conformers and spins, with the learned potential OrbMol-v2, 4 runs (6 to 19 atoms): 12 to 200 s each on 4 vCPUs (AMD EPYC).", "ωB97X-D3(BJ) relaxations and vibrations, and single points in four functionals, in PySCF (19 atoms): 4,297 s on 16 vCPUs (AMD EPYC).", "ωB97X-D3(BJ) relaxations and vibrations, and single points in four functionals, in PySCF, 2 runs (6 to 11 atoms): 31 to 154 s each on 4 vCPUs (AMD EPYC).", "ωB97X-D3(BJ) relaxations and vibrations, and single points in four functionals, in PySCF (14 atoms): 4,293 s on 8 vCPUs (Intel Xeon).", "search for a reaction's path, with the learned potential OrbMol-v2, 3 runs (25 atoms): 1,031 to 1,236 s each on 16 vCPUs (AMD EPYC).", "ωB97X-D3(BJ) saddle search and vibrations, and single points in four functionals, in PySCF (25 atoms): 2,919 s on 16 vCPUs (AMD EPYC).", "ωB97X-D3(BJ) relaxation of a complex, its vibrations, and single points in four functionals, in PySCF (25 atoms): 6,300 s on 16 vCPUs (AMD EPYC)."]}